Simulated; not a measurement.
{"formula": "Rb3CuSi4", "space_group": "Pmmn", "property": "effective masses", "method": {"name": "r²SCAN without spin–orbit coupling or phonons, as the bare bands' conductivity masses, averaged over each edge's carriers at 300 K", "program": "The DFT code and BoltzTraP2 26.3.1", "known_error": "In our tests against HSE06 with spin–orbit coupling, r²SCAN's mean masses were 8% off for the electrons of 12 semiconductors and 13% off for the holes of nine, which were mostly too light."}, "notes": ["A carrier's mass is the harmonic mean over directions.", "The distance to the next band is the least at one k-point, among the states within 0.1 eV of the edge.", "Values are capped at 50 mₑ. A heavier mass is only rough, and the interpolation's noise can make it far too light.", "Coordinates of k are in the reciprocal axes of the conventional cell.", "The remaining notes are on the crystal's structure and ground state.", "In an intermetallic compound, boride, carbide or silicide of a transition metal, the gap in r²SCAN can be too wide as well as too narrow."], "values": {"electron_mass_mₑ": 0.54, "electron_masses_by_direction_mₑ": {"along c": 0.31, "along a": 0.77, "along b": 0.98}, "electron_density_of_states_mass_mₑ": 0.95, "effective_density_of_conduction_states_at_300_K_per_cm3": 2.3e+19, "conduction_bottom_at": "zone-boundary point k = (0.5, 0.5, 0)", "distance_to_the_next_conduction_band_eV": 0.0, "hole_mass_mₑ": 0.65, "hole_masses_by_direction_mₑ": {"along c": 0.24, "along a": 2.5, "along b": "over 50"}, "hole_density_of_states_mass_mₑ": 3.8, "effective_density_of_valence_states_at_300_K_per_cm3": 1.8e+20, "valence_top_at": "near k = (0.23, 0, 0)", "distance_to_the_next_valence_band_eV": 0.0}, "structure": {"origin_choice": 2, "cell": {"a": 6.912, "b": 12.499, "c": 5.711}, "sites": [["Rb", "2a", 0.25, 0.25, 0.0597], ["Rb", "4e", 0.25, 0.0172, 0.6575], ["Cu", "2b", 0.25, 0.75, 0.8062], ["Si", "4e", 0.25, 0.6504, 0.1625], ["Si", "4f", 0.5707, 0.25, 0.5515]], "relaxed_in": "r²SCAN", "starting_structure": "a guess, made by putting other elements into another crystal's structure, and relaxing or resizing it with learned potentials"}, "ground_state": {"method": "r²SCAN", "program": "dft", "energy_above_hull_meV_per_atom": 0, "magnetic_order": "none"}, "notes_on_the_results": {"notes": ["Two bands meet at the conduction bottom, to within 5 meV.", "Holes, whose edge lies at a point near k = (0.23, 0, 0): 0.24 mₑ along c, 2.55 along a and 51 along b, with a harmonic mean of 0.65. Their density-of-states mass, with all bands and valleys, is 3.75 mₑ. At the edge's own wavevector, the next band lies 0.02 eV lower. Among the states within 0.1 eV of the edge, that vertical distance falls to zero."]}, "run_times": {"this_property": ["r²SCAN single point with band energies, 6 runs (16 atoms, 24 k-points): from 6 s (bands at 28 k-points) to 22 s (bands at 320 k-points) on 16 vCPUs (AMD EPYC), summing to 95 s.", "r²SCAN single point with band energies (16 atoms, 24 k-points, bands at 1 k-point): 6 s on 4 vCPUs (AMD EPYC).", "BoltzTraP2, band interpolation and Boltzmann transport (16 atoms, 10 bands, 649 irreducible k-points): 14 s on 4 vCPUs (AMD EPYC).", "Together these used 27 vCPU-minutes."]}}